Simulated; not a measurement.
{"formula": "Cs2RaZn3F12", "space_group": "R-3m", "property": "band gap", "method": {"name": "HSE06, without phonons or spin–orbit coupling", "program": "dft", "known_error": "In our tests HSE06 and r²SCAN disagreed on which magnets are half-metals, as on Co₂MnSi and Co₂FeSi, and we have no test of one spin's gap against measurement."}, "notes": ["HSE06 exaggerates a metal's splitting of the spins, and can make a half-metal of one that really has no such gap, or no moments.", "The calculation keeps the crystal's symmetry, so it could miss a gap that needs orbitals or charges to order, or atoms to pair.", "The remaining notes are on the crystal's structure and ground state.", "Nearly all the compounds of Ra from which the hull is built are copies of like elements' compounds, so a missing competing phase is likelier than usual.", "Without a U, r²SCAN can turn an insulating oxide or halide with moments into a metal.", "r²SCAN can give a metal moments that are too large, or that the real one lacks, and can choose the wrong order."], "caution": "The crystal's structure or ground state is in some doubt; see the notes after the results.", "values": {"band_gap_eV": 0.0, "gap_of_one_spin_eV": 8.12, "sizes_of_the_largest_moments_within_atomic_spheres_μB": {"Zn": 0.21, "F": 0.15}}, "structure": {"cell": {"a": 7.608, "c": 17.886}, "sites": [["Cs", "6c", 0, 0, 0.3933], ["Ra", "3a", 0, 0, 0], ["Zn", "9d", 0.5, 0, 0.5], ["F", "18h", 0.1243, 0.8757, 0.1467], ["F", "18h", 0.1434, 0.8566, 0.7302]], "relaxed_in": "r²SCAN", "starting_structure": "a guess, made by putting other elements into another crystal's structure, with its cell estimated from like compounds, by learned potentials and a fit to DFT's volumes"}, "ground_state": {"method": "r²SCAN", "program": "dft", "energy_above_hull_meV_per_atom": 11, "band_gap_eV": 0.0, "band_gap_with_spin_orbit_eV": 0.0, "magnetic_order": "ferromagnetic", "kind_of_order_is_decided_in_this_method": false}, "notes_on_the_results": {"notes": ["The bands touch, cross or nearly do, so any gap is under 0.05 eV.", "The band edges aren't followed once the gap has closed, so how far the bands overlap or have crossed is unknown.", "It is a half-metal in HSE06: the majority spin has a gap of 8.12 eV, with the Fermi level about 1.2 eV above the gap's lower edge.", "In r²SCAN it is a half-metal too.", "The remaining notes are on the crystal's structure and ground state.", "The magnetic order is undecided, since the lowest states are too close to rank with confidence.", "The ground state's Fermi level lies about 0.3 eV below a gap of about 6.0 eV, with 2 holes between them for every 18 atoms."]}, "run_times": {"this_property": ["HSE06 single point with band energies (18 atoms, 3×3×3 k-mesh, bands at 7 k-points, spin-polarised): 31 s on 32 vCPUs (AMD EPYC)."]}}